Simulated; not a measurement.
{"property": "how strain changes a point defect's energies", "host": "bixbyite In2O3", "formula": "In2O3", "defect": "Mo on a site of In", "symbol": "Mo_In", "method": "Plane-wave PAW DFT, in a supercell of 160 sites with one k-point away from Γ, Gaussian smearing of 0.01 eV and no symmetry, at 0 K and without vibrations, dispersion or spin–orbit coupling. Each charge starts from its own lowest site, structure and spin, which a search of many sites, rebonded shapes and random moves had found in r²SCAN and HSE06, without strain and with an older build. HSE06 relaxed the atoms to 0.005 eV/Å without strain, and to 0.01 at each strain of the series. DD-r²SCAN and r²SCAN each moved the atoms again, without strain. Each method has its own lattice and elastic constants, and its cutoff's middle is 510 eV in HSE06, 570 eV in DD-r²SCAN and 570 eV in r²SCAN. DD-r²SCAN is a dielectric-dependent global hybrid on r²SCAN, whose 23.2% of exact exchange is the inverse of r²SCAN's optical permittivity. Each relaxed cell was searched for lower electronic states, with an open shell's net spin held. A strained one starts from the unstrained structure and magnetic order, so another form may come lower under strain. Dipoles come from the stress less the perfect supercell's, averaged over the defect's own symmetry. Charged formation energies have Kumagai and Oba's correction, with r²SCAN's static permittivity and its slope in the strain. Their dipoles take the band edge's own slope, in place of the program's estimated offset.", "known_error": "Against measurements, and as a share of their mean size, HSE06 missed the volumes of 12 dopants in Si, Ge, GaAs and diamond by 20% on average, the pressure shifts of 16 levels in Si, Ge, GaAs and InP by 19%, and the traceless dipoles of 6 defects in Si and diamond by 26%, with every clear sign right. Most of those levels' shifts are largely the band's own. No other host was checked, and so no oxide or nitride.", "definitions": "Strain and stress are positive in tension. The conventional cell's a lies along x and its b in the plane of x and y, and tensors are listed as xx, yy, zz, yz, xz and xy. The elastic dipole is minus the formation energy's slope in the strain, with the atoms' chemical potentials fixed. The relaxation volume is that energy's slope in the pressure, where 1 Å³ is 6.24 meV/GPa. It's the crystal's change of volume at a fixed number of sites. An atom's listed neighbours are only its nearest, and may leave out bonds that are over about a tenth longer. A charged defect's values depend on where its electrons go, and have the Fermi level tied to the valence band's top unless they name the conduction band. Where a strain splits either edge, dipoles and slopes take its mean, while the series takes the highest valence state and the lowest conduction one. Under biaxial strain the crystal is a film on the named plane with a free face, and under uniaxial stress a bar along the named direction with free sides, both by linear elasticity. Slopes are for the printed orientation under each equivalent plane or direction. The series takes at each sign the one that lowers the energy most, as if the defect could turn. Each charge is oriented and turned by itself, so the difference of two charges' printed slopes needn't be a level's. The values hold only for the printed form and its copies under the host's symmetry. Any form on an unlike site or along an unlike bond wasn't strained, though it can lie close in energy and have slopes of the other sign.", "notes": ["All the methods share a supercell and k-point that needn't have the host's symmetry. Where an unpaired electron has nearly equal orbitals to choose from, that can pick one or turn the dipole.", "In HSE06 the correction for the charge's images gives +3 Å³ of the relaxation volume of the charge +3, which is less sure for that."], "host_crystal": {"space_group": "Ia-3", "a_b_c_Å": {"HSE06": [10.139, 10.139, 10.139], "DD-r²SCAN": [10.079, 10.079, 10.079], "r²SCAN": [10.157, 10.157, 10.157]}, "volume_per_atom_Å3": {"HSE06": 13.03, "DD-r²SCAN": 12.8, "r²SCAN": 13.1}, "bulk_modulus_GPa": {"HSE06": 171, "DD-r²SCAN": 186, "r²SCAN": 169}, "elastic_constants_in_HSE06_GPa": {"C11": 260, "C12": 127, "C44": 67}, "band_gap_eV": {"HSE06": 2.64, "DD-r²SCAN": 3.67, "r²SCAN": 1.67}, "gap_under_pressure_meV_per_GPa": {"HSE06": 37.1, "DD-r²SCAN": 35.6, "r²SCAN": 33.7}, "dipole_to_add_per_unit_charge_for_the_conduction_band_in_HSE06_eV": [6.3, 6.3, 6.3, 0.0, 0.0, 0.0]}, "states": [{"charge": 3, "net_spin_μB": 0, "structure_in_HSE06": {"point_group_within_0.1_Å": "2", "in_words": "One Mo has 4 O at 1.82 to 1.83 Å and 2 O at 2.18 Å, and lies on a site of In, which in the perfect crystal has 6 neighbours at a mean 2.19 Å. The host's other largest moves are O by 0.41 Å and O by 0.41 Å.", "nearest_atoms_Å": ["Mo 0.00 0.00 0.00", "O 1.31 -0.95 0.84", "O 1.31 0.95 -0.84", "O -0.63 -1.30 -1.12", "O -0.63 1.30 1.12", "O -1.25 1.15 -1.37", "O -1.25 -1.15 1.37"]}, "Bader_charges_and_volumes_in_HSE06": "Mo +2.91 e and 8.9 Å³; the perfect host's In +1.97 e and 12.1 Å³; the perfect host's O -1.32 e and 13.6 Å³", "elastic_dipole_eV": {"HSE06": [0.6, 1.7, 1.9, -1.0, 0.0, 0.0], "DD-r²SCAN": [0.1, 1.4, 1.3, -0.9, 0.0, 0.0], "r²SCAN": [0.8, 1.9, 1.6, -0.9, 0.0, 0.0]}, "relaxation_volume_Å3": {"HSE06": 1.3, "DD-r²SCAN": 0.8, "r²SCAN": 1.4}, "relaxation_volume_with_the_Fermi_level_at_the_conduction_band_Å3": {"HSE06": 19.1, "DD-r²SCAN": 17.9, "r²SCAN": 17.6}, "slopes_of_the_formation_energy": {"meV_per_%_of_biaxial_strain": {"(0 0 1)": {"HSE06": -5, "DD-r²SCAN": -3, "r²SCAN": -10}, "(0 1 0)": {"HSE06": -8, "DD-r²SCAN": 0, "r²SCAN": -5}, "(1 0 0)": {"HSE06": -30, "DD-r²SCAN": -26, "r²SCAN": -28}}, "meV_per_%_of_strain_under_uniaxial_stress": {"[1 1 0], [1 -1 0]": {"HSE06": -2, "DD-r²SCAN": -1, "r²SCAN": -4}, "[1 0 -1], [1 0 1]": {"HSE06": -3, "DD-r²SCAN": 0, "r²SCAN": -2}, "[0 1 -1]": {"HSE06": -24, "DD-r²SCAN": -21, "r²SCAN": -22}, "[0 1 1]": {"HSE06": 3, "DD-r²SCAN": 3, "r²SCAN": 2}}}}, {"charge": 2, "net_spin_μB": 1, "structure_in_HSE06": {"point_group_within_0.04_Å": "2", "in_words": "One Mo has 4 O at 1.87 to 1.93 Å and 2 O at 2.19 Å, and lies on a site of In, which in the perfect crystal has 6 neighbours at a mean 2.19 Å. The host's other largest moves are O by 0.38 Å and O by 0.38 Å. The largest moments, in μB, are 0.81 on Mo.", "nearest_atoms_Å": ["Mo 0.00 0.00 0.00", "O -0.58 -1.34 -1.16", "O -0.58 1.34 1.16", "O 1.36 -1.03 0.90", "O 1.36 1.03 -0.90", "O -1.26 1.15 -1.37", "O -1.26 -1.15 1.37"]}, "Bader_charges_and_volumes_in_HSE06": "Mo +2.65 e and 9.9 Å³", "elastic_dipole_eV": {"HSE06": [-3.6, -2.0, -1.9, -1.2, 0.0, 0.0], "DD-r²SCAN": [-3.9, -2.0, -2.0, -1.2, 0.0, 0.0], "r²SCAN": [-3.1, -1.4, -1.5, -1.3, 0.0, 0.0]}, "relaxation_volume_Å3": {"HSE06": -2.4, "DD-r²SCAN": -2.3, "r²SCAN": -1.9}, "relaxation_volume_with_the_Fermi_level_at_the_conduction_band_Å3": {"HSE06": 9.5, "DD-r²SCAN": 9.1, "r²SCAN": 8.9}, "slopes_of_the_formation_energy": {"meV_per_%_of_biaxial_strain": {"(0 0 1)": {"HSE06": 38, "DD-r²SCAN": 38, "r²SCAN": 30}, "(0 1 0)": {"HSE06": 35, "DD-r²SCAN": 39, "r²SCAN": 32}, "(1 0 0)": {"HSE06": 4, "DD-r²SCAN": 1, "r²SCAN": -2}}, "meV_per_%_of_strain_under_uniaxial_stress": {"[1 1 0], [1 -1 0], [1 0 -1], [1 0 1]": {"HSE06": 12, "DD-r²SCAN": 13, "r²SCAN": 11}, "[0 1 -1]": {"HSE06": -15, "DD-r²SCAN": -16, "r²SCAN": -17}, "[0 1 1]": {"HSE06": 18, "DD-r²SCAN": 17, "r²SCAN": 16}}}}, {"charge": 1, "net_spin_μB": 2, "structure_in_HSE06": {"point_group_within_0.04_Å": "2", "in_words": "One Mo has 4 O at 2.01 Å and 2 O at 2.16 Å, and lies on a site of In, which in the perfect crystal has 6 neighbours at a mean 2.19 Å. The largest moments, in μB, are 1.62 on Mo.", "nearest_atoms_Å": ["Mo 0.00 0.00 0.00", "O -1.22 -0.69 1.43", "O 0.92 1.44 1.05", "O -0.92 1.44 -1.05", "O 1.22 -0.69 -1.43", "O 1.36 -1.21 1.15", "O -1.36 -1.21 -1.15"]}, "Bader_charges_and_volumes_in_HSE06": "Mo +2.34 e and 11.3 Å³", "elastic_dipole_eV": {"HSE06": [-4.5, -4.5, -4.4, 0.0, 0.7, 0.0], "DD-r²SCAN": [-4.4, -4.4, -4.2, 0.0, 0.8, 0.0], "r²SCAN": [-4.0, -3.9, -3.6, 0.0, 0.8, 0.0]}, "relaxation_volume_Å3": {"HSE06": -4.2, "DD-r²SCAN": -3.7, "r²SCAN": -3.7}, "relaxation_volume_with_the_Fermi_level_at_the_conduction_band_Å3": {"HSE06": 1.8, "DD-r²SCAN": 2.0, "r²SCAN": 1.7}, "slopes_of_the_formation_energy": {"meV_per_%_of_biaxial_strain": {"(0 0 1)": {"HSE06": 48, "DD-r²SCAN": 46, "r²SCAN": 43}, "(0 1 0), (1 0 0)": {"HSE06": 45, "DD-r²SCAN": 41, "r²SCAN": 36}}, "meV_per_%_of_strain_under_uniaxial_stress": {"[1 1 0], [1 -1 0], [0 1 -1], [0 1 1]": {"HSE06": 16, "DD-r²SCAN": 15, "r²SCAN": 13}, "[1 0 -1]": {"HSE06": 24, "DD-r²SCAN": 24, "r²SCAN": 24}, "[1 0 1]": {"HSE06": 5, "DD-r²SCAN": 4, "r²SCAN": 2}}}}], "levels": [{"transition": "(+3/+2)", "above_the_valence_band_eV": {"HSE06": 1.59, "DD-r²SCAN": 1.85, "r²SCAN": 1.05}, "growth_of_its_distance_from_the_valence_band_meV_per_GPa": {"HSE06": -23, "DD-r²SCAN": -19, "r²SCAN": -20}, "growth_of_its_distance_from_the_conduction_band_meV_per_GPa": {"HSE06": 60, "DD-r²SCAN": 55, "r²SCAN": 54}}, {"transition": "(+2/+1)", "notes": ["In r²SCAN it lies outside the gap."], "above_the_valence_band_eV": {"HSE06": 2.29, "DD-r²SCAN": 2.57, "r²SCAN": 1.7}, "growth_of_its_distance_from_the_valence_band_meV_per_GPa": {"HSE06": -11, "DD-r²SCAN": -9, "r²SCAN": -11}, "growth_of_its_distance_from_the_conduction_band_meV_per_GPa": {"HSE06": 48, "DD-r²SCAN": 45, "r²SCAN": 45}}], "agreement_of_the_methods": "Each of the defect's volumes and slopes has 3 methods. Of the 22 that aren't close to zero, they agree on every sign, and their range is a median 14% of the largest size. They agree on the order of the charges' volumes.", "series_in_HSE06": {"hydrostatic_pressure": {"volume_change_%": [-1.5, 0.0, 1.5], "pressure_GPa": [2.66, 0.0, -2.47], "band_gap_eV": [2.734, 2.637, 2.543], "charge_+3": {"change_in_formation_energy_meV": [20, 0, -28], "the_same_at_the_conduction_band_meV": [310, 0, -311], "mean_distance_from_Mo_to_its_4_nearest_O_Å": [1.829, 1.828, 1.826]}, "charge_+2": {"change_in_formation_energy_meV": [-38, 0, 34], "the_same_at_the_conduction_band_meV": [155, 0, -155], "mean_distance_from_Mo_to_its_4_nearest_O_Å": [1.896, 1.899, 1.902]}, "charge_+1": {"change_in_formation_energy_meV": [-67, 0, 66], "the_same_at_the_conduction_band_meV": [30, 0, -29], "mean_distance_from_Mo_to_its_6_nearest_O_Å": [2.05, 2.057, 2.064]}, "(+3/+2)_above_the_valence_band_eV": [1.529, 1.586, 1.648], "(+2/+1)_above_the_valence_band_eV": [2.265, 2.295, 2.326]}, "biaxial_strain_on_(0 0 1)_unless_another_is_named": {"strain_%": [-2.0, -1.0, 0.0, 1.0, 2.0], "stress_GPa": [-5.54, -2.7, 0.0, 2.56, 4.99], "volume_change_per_unit_strain": 1.02, "band_gap_eV": [2.72, 2.685, 2.637, 2.558, 2.467], "rise_of_the_valence_top_beyond_its_mean_slope_meV": [38, 15, 0, 13, 33], "charge_+3": {"plane": ["(0 0 1)", "(0 0 1)", null, "(1 0 0)", "(1 0 0)"], "change_in_formation_energy_meV": [98, 46, 0, -4, -4], "the_same_at_the_conduction_band_meV": [345, 188, 0, -242, -515], "mean_distance_from_Mo_to_its_4_nearest_O_Å": [1.824, 1.827, 1.828, 1.824, 1.82]}, "charge_+2": {"plane": ["(0 0 1)", "(0 0 1)", null, "(1 0 0)", "(1 0 0)"], "change_in_formation_energy_meV": [-14, -10, 0, 22, 49], "the_same_at_the_conduction_band_meV": [151, 85, 0, -136, -292], "mean_distance_from_Mo_to_its_4_nearest_O_Å": [1.893, 1.896, 1.899, 1.899, 1.9]}, "charge_+1": {"plane": ["(0 0 1)", "(0 0 1)", null, "(0 1 0)", "(0 1 0)"], "change_in_formation_energy_meV": [-64, -34, 0, 55, 115], "the_same_at_the_conduction_band_meV": [19, 14, 0, -24, -55], "mean_distance_from_Mo_to_its_6_nearest_O_Å": [2.048, 2.052, 2.057, 2.062, 2.067]}, "(+3/+2)_above_the_valence_band_eV": [1.475, 1.531, 1.586, 1.613, 1.639], "(+2/+1)_above_the_valence_band_eV": [2.245, 2.271, 2.295, 2.327, 2.362]}, "uniaxial_stress_along_[1 1 0]_unless_another_is_named": {"strain_%": [-1.0, 0.0, 1.0], "stress_GPa": [-1.81, 0.0, 1.74], "volume_change_per_unit_strain": 0.35, "band_gap_eV": [2.654, 2.637, 2.612], "rise_of_the_valence_top_beyond_its_mean_slope_meV": [5, 0, 3], "charge_+3": {"direction": ["[0 1 1]", null, "[0 1 -1]"], "change_in_formation_energy_meV": [10, 0, -19], "the_same_at_the_conduction_band_meV": [60, 0, -95], "mean_distance_from_Mo_to_its_4_nearest_O_Å": [1.825, 1.828, 1.823]}, "charge_+2": {"direction": ["[0 1 1]", null, "[0 1 -1]"], "change_in_formation_energy_meV": [-9, 0, -11], "the_same_at_the_conduction_band_meV": [24, 0, -62], "mean_distance_from_Mo_to_its_4_nearest_O_Å": [1.897, 1.899, 1.898]}, "charge_+1": {"direction": ["[1 0 -1]", null, "[1 0 1]"], "change_in_formation_energy_meV": [-20, 0, 8], "the_same_at_the_conduction_band_meV": [-3, 0, -17], "mean_distance_from_Mo_to_its_6_nearest_O_Å": [2.056, 2.057, 2.06]}, "(+3/+2)_above_the_valence_band_eV": [1.568, 1.586, 1.594], "(+2/+1)_above_the_valence_band_eV": [2.284, 2.295, 2.314]}}, "run_times": ["HSE06 relaxation and search for lower states of the perfect supercell, in the DFT code (160 atoms): 33 s on one H200.", "HSE06 relaxation and search for lower states, in the DFT code, 3 runs (160 atoms): 1,509 to 2,883 s each on 16 vCPUs (AMD EPYC, Intel Xeon).", "HSE06 relaxations and searches for lower states under strain of the perfect supercell, in the DFT code (160 atoms): 53 s on one H100.", "HSE06 relaxations and searches for lower states under strain of the perfect supercell, in the DFT code, 7 runs (160 atoms): 51 to 116 s each on one H200.", "HSE06 relaxations and searches for lower states under strain, in the DFT code, 3 runs (160 atoms): 7,973 to 20,987 s each on 16 vCPUs (AMD EPYC, Intel Xeon 6975P-C).", "DD-r²SCAN relaxation and search for lower states of the perfect supercell, in the DFT code (160 atoms): 50 s on one H100.", "DD-r²SCAN relaxation and search for lower states, in the DFT code, 3 runs (160 atoms): 57 to 72 s each on one H100.", "r²SCAN relaxation and search for lower states of the perfect supercell, in the DFT code (160 atoms): 91 s on 16 vCPUs (AMD EPYC).", "r²SCAN relaxation and search for lower states, in the DFT code, 3 runs (160 atoms): 249 to 454 s each on 16 vCPUs (AMD EPYC, Intel Xeon)."]}